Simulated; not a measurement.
{"series": "Core-level shifts of the host's atoms around a guest on a site of Ga next to Te on a site of P in zinc-blende GaP", "what_changes": "the guest and the charge, and with them at times the shape or the kind of site", "about": "These values are gathered from the members' own records, and the series may have further members that aren't given here. A pair of members is compared in the methods that have both. The methods disagree on it if two put it in opposite orders, each by more than any stated margin, and it's otherwise too close to tell if one is within that margin. Signs are counted likewise. A percentage is null where the mean size is within the margin. Agreement between methods doesn't show that they're right.", "quantities": [{"quantity": "the Ga 2p shift of the defect's own Ga, or else of the one whose bonds it changes most, or if our count of bonds finds none, of the one within 5.5 Å that has the largest initial-state shift, against its own site in the perfect crystal (or, if it's on none, the mean of the sites), in eV", "methods_and_checks": ["Each is a ΔSCF shift in VASP, with a whole core hole, on r²SCAN's structure in a cell of 216 sites, and is positive for a higher binding energy. A small v is a vacancy. This method missed its lab check: r²SCAN's shifts of hosts' atoms were a mean 56% off those measured for the same bonds at surfaces, at interfaces and in films, mostly too large at charged defects and too small at neutral ones, and its shifts of guests were 89% off. That of Si–H in silicon had the wrong sign, and no metal's line was checked. With one k-point, atoms that should be alike beside a deep defect in silicon can differ in their places and shifts, and the most shifted of them is the one given. This host has shown the same error."], "members": [{"member": "Cd_Ga–Te_P(0)", "note": "The Ga is on or near a site of its own, 2.6 Å from the nearest part of the defect, and has 3 P at 2.33 to 2.34 Å and 1 Te at 2.60 Å.", "r²SCAN": 0.23, "HSE06": 0.23, "PBEsol": 0.2}, {"member": "Mg_Ga–Te_P(0)", "note": "The Ga is on or near a site of its own, 2.6 Å from the nearest part of the defect, and has 3 P at 2.33 to 2.34 Å and 1 Te at 2.61 Å.", "r²SCAN": 0.24, "HSE06": 0.25, "PBEsol": 0.21}, {"member": "Si_Ga–Te_P(0)", "note": "The Ga is on or near a site of its own, 2.6 Å from the nearest part of the defect, and has 3 P at 2.33 to 2.35 Å and 1 Te at 2.61 Å.", "r²SCAN": 0.1, "HSE06": 0.11, "PBEsol": 0.09}], "agreement": {"margin": 0.1, "all methods": {"on_each_member's_sign": {"agree": 2, "disagree": 0, "too_close_to_tell": 1}, "on_each_pair's_order": {"agree": 2, "disagree": 0, "too_close_to_tell": 1}}, "HSE06 against r²SCAN": {"on_each_member's_sign": {"agree": 2, "disagree": 0, "too_close_to_tell": 1}, "on_each_pair's_order": {"agree": 2, "disagree": 0, "too_close_to_tell": 1}, "mean_difference": 0.00667, "mean_absolute_difference_as_percent_of_the_mean_size": 3.5, "mean_absolute_difference_in_changes_between_members_as_percent_of_their_mean_size": null}, "PBEsol against r²SCAN": {"on_each_member's_sign": {"agree": 2, "disagree": 0, "too_close_to_tell": 1}, "on_each_pair's_order": {"agree": 2, "disagree": 0, "too_close_to_tell": 1}, "mean_difference": -0.0233, "mean_absolute_difference_as_percent_of_the_mean_size": 12.3, "mean_absolute_difference_in_changes_between_members_as_percent_of_their_mean_size": null}}}]}